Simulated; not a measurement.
{"formula": "BiTa3(PO4)6", "space_group": "R3", "property": "Raman spectrum", "method": {"name": "harmonic modes at Γ, from force constants, Born charges and Raman tensors by perturbation theory in r²SCAN, with Placzek's formula for a powder's areas at 532 nm and 300 K, off resonance", "program": "The DFT code, with our own scripts for the modes, their symmetries and their areas", "known_error": "In our tests on 40 insulators, half of 110 measured Raman lines were met within 1.4%, and nine in ten within 7%; the line of largest area was the one that is measured strongest in 8 of 10 crystals (whose spectra we took from memory), and no efficiency was set against a measured one."}, "notes": ["Strongest means of largest area. Widths aren't calculated, and a narrow line may stand taller.", "Only a few kinds of bond are examined in naming a mode's motion, so it may also stretch others.", "Polar modes are given at their transverse frequencies, with only the Raman area that is scattered within about 15 cm⁻¹ of those. Their longitudinal and oblique waves scatter at other frequencies, and are left out of the lines, the total and the shares.", "The vibrations are calculated without spin–orbit coupling, which can shift them with such heavy atoms.", "Stability away from Γ wasn't calculated.", "The remaining notes are on the crystal's structure and ground state.", "With spin–orbit coupling a gap in r²SCAN is usually too narrow, so it needn't be nearer the real one than the gap without."], "structure": {"cell": {"a": 8.741, "c": 22.483}, "sites": [["Bi", "3a", 0, 0, 0.0001], ["Ta", "3a", 0, 0, 0.2223], ["Ta", "3a", 0, 0, 0.5051], ["Ta", "3a", 0, 0, 0.7221], ["P", "9b", 0.0451, 0.6669, 0.7816], ["P", "9b", 0.0772, 0.3852, 0.2802], ["O", "9b", 0.0201, 0.1874, 0.2745], ["O", "9b", 0.0241, 0.82, 0.4611], ["O", "9b", 0.0597, 0.8491, 0.77], ["O", "9b", 0.0676, 0.834, 0.0629], ["O", "9b", 0.1586, 0.4093, 0.6146], ["O", "9b", 0.158, 0.6873, 0.8374], ["O", "9b", 0.1905, 0.4702, 0.2248], ["O", "9b", 0.1951, 0.4597, 0.3361]], "relaxed_in": "r²SCAN", "starting_structure": "a guess, made by putting other elements into another crystal's structure, and relaxing or resizing it with learned potentials"}, "values": {"lines_allowed_by_symmetry": 66, "strongest_line_cm-1": 1259, "strongest_line_percent_of_area": 19, "strongest_line_efficiency_1e-9_per_cm_per_sr": 110, "total_efficiency_1e-9_per_cm_per_sr": 590, "lines": [{"frequency_cm-1": 68, "symmetry": "E", "area_percent_of_strongest": 2, "kinetic_energy_and_motion": "O 56%, Bi 24%, Ta 17%"}, {"frequency_cm-1": 79, "symmetry": "A", "area_percent_of_strongest": "<1", "kinetic_energy_and_motion": "Bi 58%, O 19%, Ta 18%"}, {"frequency_cm-1": 89, "symmetry": "E", "area_percent_of_strongest": 4, "kinetic_energy_and_motion": "O 64%, Bi 19%"}, {"frequency_cm-1": 89, "symmetry": "A", "area_percent_of_strongest": 6, "kinetic_energy_and_motion": "O 79%"}, {"frequency_cm-1": 103, "symmetry": "E", "area_percent_of_strongest": 5, "kinetic_energy_and_motion": "O 59%, Bi 16%, Ta 16%"}, {"frequency_cm-1": 111, "symmetry": "A", "area_percent_of_strongest": 3, "kinetic_energy_and_motion": "Ta 56%, O 28%"}, {"frequency_cm-1": 119, "symmetry": "E", "area_percent_of_strongest": 7, "kinetic_energy_and_motion": "O 44%, Ta 37%"}, {"frequency_cm-1": 131, "symmetry": "E", "area_percent_of_strongest": 2, "kinetic_energy_and_motion": "O 62%, Ta 24%"}, {"frequency_cm-1": 139, "symmetry": "A", "area_percent_of_strongest": 20, "kinetic_energy_and_motion": "O 75%, Ta 16%"}, {"frequency_cm-1": 147, "symmetry": "E", "area_percent_of_strongest": 1, "kinetic_energy_and_motion": "O 61%, Ta 23%"}, {"frequency_cm-1": 155, "symmetry": "A", "area_percent_of_strongest": 7, "kinetic_energy_and_motion": "O 76%; turns PO₄ groups"}, {"frequency_cm-1": 162, "symmetry": "A", "area_percent_of_strongest": 6, "kinetic_energy_and_motion": "O 57%, Ta 24%, P 19%"}, {"frequency_cm-1": 176, "symmetry": "E", "area_percent_of_strongest": 1, "kinetic_energy_and_motion": "O 74%, Ta 18%"}, {"frequency_cm-1": 186, "symmetry": "A", "area_percent_of_strongest": 1, "kinetic_energy_and_motion": "O 79%"}, {"frequency_cm-1": 203, "symmetry": "E", "area_percent_of_strongest": 11, "kinetic_energy_and_motion": "O 60%, Ta 31%"}, {"frequency_cm-1": 204, "symmetry": "A", "area_percent_of_strongest": 19, "kinetic_energy_and_motion": "O 90%; turns PO₄ groups"}, {"frequency_cm-1": 208, "symmetry": "E", "area_percent_of_strongest": 3, "kinetic_energy_and_motion": "O 74%"}, {"frequency_cm-1": 209, "symmetry": "A", "area_percent_of_strongest": "<1", "kinetic_energy_and_motion": "O 48%, Ta 47%"}, {"frequency_cm-1": 227, "symmetry": "A", "area_percent_of_strongest": "<1", "kinetic_energy_and_motion": "O 83%"}, {"frequency_cm-1": 238, "symmetry": "E", "area_percent_of_strongest": 5, "kinetic_energy_and_motion": "O 65%, Ta 23%"}, {"frequency_cm-1": 259, "symmetry": "A", "area_percent_of_strongest": 1, "kinetic_energy_and_motion": "O 69%, Ta 26%"}, {"frequency_cm-1": 263, "symmetry": "E", "area_percent_of_strongest": 4, "kinetic_energy_and_motion": "O 74%, P 16%; shifts PO₄ groups"}, {"frequency_cm-1": 278, "symmetry": "A", "area_percent_of_strongest": 3, "kinetic_energy_and_motion": "O 83%"}, {"frequency_cm-1": 296, "symmetry": "E", "area_percent_of_strongest": 6, "kinetic_energy_and_motion": "O 91%; turns PO₄ groups"}, {"frequency_cm-1": 306, "symmetry": "E", "area_percent_of_strongest": 8, "kinetic_energy_and_motion": "O 82%"}, {"frequency_cm-1": 308, "symmetry": "A", "area_percent_of_strongest": 8, "kinetic_energy_and_motion": "O 76%; shifts PO₄ groups"}, {"frequency_cm-1": 318, "symmetry": "E", "area_percent_of_strongest": 5, "kinetic_energy_and_motion": "O 86%"}, {"frequency_cm-1": 337, "symmetry": "A", "area_percent_of_strongest": 4, "kinetic_energy_and_motion": "O 92%; turns PO₄ groups"}, {"frequency_cm-1": 346, "symmetry": "E", "area_percent_of_strongest": 14, "kinetic_energy_and_motion": "O 88%"}, {"frequency_cm-1": 366, "symmetry": "A", "area_percent_of_strongest": 23, "kinetic_energy_and_motion": "O 86%"}, {"frequency_cm-1": 382, "symmetry": "E", "area_percent_of_strongest": 2, "kinetic_energy_and_motion": "O 96%; bends PO₄ groups"}, {"frequency_cm-1": 399, "symmetry": "E", "area_percent_of_strongest": 2, "kinetic_energy_and_motion": "O 97%; bends PO₄ groups"}, {"frequency_cm-1": 416, "symmetry": "E", "area_percent_of_strongest": 11, "kinetic_energy_and_motion": "O 96%; bends PO₄ groups"}, {"frequency_cm-1": 421, "symmetry": "A", "area_percent_of_strongest": 11, "kinetic_energy_and_motion": "O 96%; bends PO₄ groups"}, {"frequency_cm-1": 426, "symmetry": "A", "area_percent_of_strongest": 11, "kinetic_energy_and_motion": "O 97%; bends PO₄ groups"}, {"frequency_cm-1": 433, "symmetry": "A", "area_percent_of_strongest": 3, "kinetic_energy_and_motion": "O 95%; bends PO₄ groups"}, {"frequency_cm-1": 434, "symmetry": "E", "area_percent_of_strongest": 11, "kinetic_energy_and_motion": "O 95%; bends PO₄ groups"}, {"frequency_cm-1": 459, "symmetry": "A", "area_percent_of_strongest": 2, "kinetic_energy_and_motion": "O 89%; bends PO₄ groups"}, {"frequency_cm-1": 542, "symmetry": "E", "area_percent_of_strongest": "<1", "kinetic_energy_and_motion": "O 60%, P 38%; bends PO₄ groups"}, {"frequency_cm-1": 550, "symmetry": "A", "area_percent_of_strongest": "<1", "kinetic_energy_and_motion": "O 60%, P 37%; bends PO₄ groups"}, {"frequency_cm-1": 560, "symmetry": "A", "area_percent_of_strongest": 3, "kinetic_energy_and_motion": "O 67%, P 32%; bends PO₄ groups"}, {"frequency_cm-1": 563, "symmetry": "E", "area_percent_of_strongest": 2, "kinetic_energy_and_motion": "O 55%, P 43%; bends PO₄ groups"}, {"frequency_cm-1": 577, "symmetry": "E", "area_percent_of_strongest": 2, "kinetic_energy_and_motion": "O 64%, P 34%; bends PO₄ groups"}, {"frequency_cm-1": 588, "symmetry": "E", "area_percent_of_strongest": 3, "kinetic_energy_and_motion": "O 61%, P 35%; bends PO₄ groups"}, {"frequency_cm-1": 590, "symmetry": "A", "area_percent_of_strongest": 4, "kinetic_energy_and_motion": "O 62%, P 36%; bends PO₄ groups"}, {"frequency_cm-1": 597, "symmetry": "A", "area_percent_of_strongest": 3, "kinetic_energy_and_motion": "O 55%, P 42%; bends PO₄ groups"}, {"frequency_cm-1": 625, "symmetry": "E", "area_percent_of_strongest": 3, "kinetic_energy_and_motion": "O 60%, P 38%; bends PO₄ groups"}, {"frequency_cm-1": 630, "symmetry": "A", "area_percent_of_strongest": "<1", "kinetic_energy_and_motion": "O 58%, P 42%; bends PO₄ groups"}, {"frequency_cm-1": 643, "symmetry": "E", "area_percent_of_strongest": "<1", "kinetic_energy_and_motion": "O 61%, P 34%; bends PO₄ groups"}, {"frequency_cm-1": 654, "symmetry": "A", "area_percent_of_strongest": 1, "kinetic_energy_and_motion": "O 62%, P 33%; bends PO₄ groups"}, {"frequency_cm-1": 911, "symmetry": "E", "area_percent_of_strongest": 21, "kinetic_energy_and_motion": "O 65%, P 34%; stretches P–O antisymmetrically"}, {"frequency_cm-1": 925, "symmetry": "A", "area_percent_of_strongest": 3, "kinetic_energy_and_motion": "O 65%, P 35%; stretches P–O antisymmetrically"}, {"frequency_cm-1": 935, "symmetry": "E", "area_percent_of_strongest": 14, "kinetic_energy_and_motion": "O 67%, P 33%; stretches P–O antisymmetrically"}, {"frequency_cm-1": 949, "symmetry": "A", "area_percent_of_strongest": 2, "kinetic_energy_and_motion": "O 64%, P 36%; stretches P–O antisymmetrically"}, {"frequency_cm-1": 956, "symmetry": "E", "area_percent_of_strongest": 22, "kinetic_energy_and_motion": "O 69%, P 31%; stretches P–O antisymmetrically"}, {"frequency_cm-1": 976, "symmetry": "E", "area_percent_of_strongest": 38, "kinetic_energy_and_motion": "O 73%, P 27%; stretches P–O antisymmetrically"}, {"frequency_cm-1": 1033, "symmetry": "E", "area_percent_of_strongest": 2, "kinetic_energy_and_motion": "O 93%; stretches P–O"}, {"frequency_cm-1": 1040, "symmetry": "A", "area_percent_of_strongest": 1, "kinetic_energy_and_motion": "O 93%; stretches P–O"}, {"frequency_cm-1": 1080, "symmetry": "E", "area_percent_of_strongest": 6, "kinetic_energy_and_motion": "O 94%; stretches P–O"}, {"frequency_cm-1": 1101, "symmetry": "A", "area_percent_of_strongest": 2, "kinetic_energy_and_motion": "O 98%; stretches P–O symmetrically"}, {"frequency_cm-1": 1132, "symmetry": "E", "area_percent_of_strongest": 8, "kinetic_energy_and_motion": "O 61%, P 39%; stretches P–O antisymmetrically"}, {"frequency_cm-1": 1132, "symmetry": "A", "area_percent_of_strongest": 3, "kinetic_energy_and_motion": "O 62%, P 38%; stretches P–O antisymmetrically"}, {"frequency_cm-1": 1157, "symmetry": "E", "area_percent_of_strongest": 37, "kinetic_energy_and_motion": "O 63%, P 37%; stretches P–O antisymmetrically"}, {"frequency_cm-1": 1199, "symmetry": "A", "area_percent_of_strongest": 2, "kinetic_energy_and_motion": "O 70%, P 30%; stretches P–O antisymmetrically"}, {"frequency_cm-1": 1213, "symmetry": "A", "area_percent_of_strongest": 2, "kinetic_energy_and_motion": "O 73%, P 27%; stretches P–O antisymmetrically"}, {"frequency_cm-1": 1259, "symmetry": "A", "area_percent_of_strongest": 100, "kinetic_energy_and_motion": "O 64%, P 36%; stretches P–O antisymmetrically"}], "optical_modes_by_where_symmetry_allows_them": {"Raman and infrared": "33A + 33E"}, "mean_electronic_permittivity": 3.15}, "ground_state": {"method": "r²SCAN", "program": "dft", "energy_above_hull_meV_per_atom": 0, "magnetic_order": "none"}, "notes_on_the_results": {"notes": ["In the vibration at 1259 cm⁻¹, with the largest move of an atom taken as 0.1 Å, the first-order changes of length include −0.13 to +0.17 Å for P–O (1.49 to 1.56 Å long, and changing most at 1.49), +0.01 to +0.08 Å for Ta–O (1.95 to 2.00 Å long, and changing most at 1.95) and −0.08 Å for Bi–O (2.30 to 2.31 Å long).", "For the three strongest lines, the sites with at least 15% of the kinetic energy are: P2 (21%), O5 (21%), O4 (19%) and P1 (15%) in the A line at 1259 cm⁻¹; O8 (27%), P2 (26%), O1 (21%) and O7 (18%) in the E line at 976 cm⁻¹; O5 (40%), P2 (25%) and O4 (22%) in the E line at 1157 cm⁻¹. An element's sites are numbered in the structure's order.", "The remaining notes are on the crystal's structure and ground state.", "Without spin–orbit coupling, a wide gap in r²SCAN of an oxide of Bi is typically within about 10% of the measured edge of absorption."]}, "run_times": {"this_property": ["r²SCAN DFPT Γ-point phonons, permittivity and Born charges with their ground state (34 atoms, 25 k-points, further k-points of its own for the field's response): 4.2 min on 16 vCPUs (Intel Xeon).", "r²SCAN DFPT Raman tensors and χ⁽²⁾ with their ground state (34 atoms, 2×2×2 k-mesh, further k-points of its own for the field's response): 3.6 min on 16 vCPUs (Intel Xeon).", "Together these used 2.1 vCPU-hours."]}}